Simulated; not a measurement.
{"formula": "PdV2Te6", "space_group": "C2/m", "property": "Bader charges", "method": {"name": "r²SCAN+rVV10, with Bader's analysis of the density", "program": "our DFT code", "known_error": "In our tests on over 100 crystals, our DFT code's and VASP's mean charges of an element differed by 0.01 e in the median, and by about 0.3 e at most, in perchlorates, where our DFT code's match a calculation with all the electrons."}, "notes": ["Sites are numbered by element in the order of the structure's list, and are given only where an element's atoms differ by 0.05 e or more.", "A Bader charge is not an oxidation state: in a salt it's usually smaller, and in an alloy it also counts how the atoms share the space.", "Our own script averages the atoms' charges, and gives any maximum of the density on a bond between two like atoms of a non-metal or metalloid to those atoms.", "Electrons between the atoms, as in an electride, count as an atom's unless the density has a maximum there.", "The values leave out spin–orbit coupling."], "caution": "The crystal's structure or ground state is in some doubt; see the notes after the results.", "values": {"mean_charges_e": {"Pd": -0.17, "V": 1.11, "Te": -0.34}, "charges_of_unlike_sites_e": {"Te1": -0.31, "Te2": -0.31, "Te3": -0.4}, "mean_basin_volumes_Å3": {"Pd": 20.3, "V": 11.1, "Te": 31.1}}, "structure": {"cell": {"a": 13.489, "b": 3.439, "c": 11.024, "beta": 116.4}, "sites": [["Pd", "2a", 0, 0, 0], ["V", "4i", 0.3272, 0, 0.7111], ["Te", "4i", 0.0036, 0, 0.2404], ["Te", "4i", 0.2156, 0, 0.1275], ["Te", "4i", 0.3354, 0, 0.4568]], "relaxed_in": "r²SCAN+rVV10", "starting_structure": "a guess, made by putting other elements into a structure that a learned potential had relaxed, and scaling its cell"}, "ground_state": {"method": "r²SCAN+rVV10", "program": "our DFT code", "energy_above_hull_meV_per_atom": 156, "magnetic_order": "antiferromagnetic"}, "notes_on_the_results": {"notes": ["The remaining notes are on the crystal's structure and ground state.", "DFT often gives a metal weak moments that the real one lacks, so this one's may not be real."]}, "run_times": {"this_property": ["Our DFT code, r²SCAN+rVV10 single point with Bader charges (9 atoms, 432 k-points, spin-polarised): 2.9 min on 16 vCPUs (Intel Xeon)."]}}